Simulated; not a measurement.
{"formula": "Fr4RhO4", "space_group": "C2/m", "property": "effective masses", "method": {"name": "r²SCAN+rVV10 without spin–orbit coupling or phonons, as the bare bands' conductivity masses, averaged over each edge's carriers at 300 K", "program": "The DFT code and BoltzTraP2 26.3.1"}, "notes": ["A carrier's mass is the harmonic mean over directions.", "The distance to the next band is the least at one k-point, among the states within 0.1 eV of the edge.", "Spin–orbit coupling on its heavy atoms can change the masses markedly.", "The moments are held in their order, which a real crystal may have lost at 300 K. Another order, even of nearly the same energy, can halve or double a heavy mass.", "Values are capped at 50 mₑ. A heavier mass is only rough, and the interpolation's noise can make it far too light.", "The remaining notes are on the crystal's structure and ground state.", "Nearly all the compounds of Fr from which the hull is built are copies of like elements' compounds, so a missing competing phase is likelier than usual.", "Without a U, the gap in r²SCAN+rVV10 of a compound with moments on an open d shell can be several times too narrow.", "The magnetic orders were compared without spin–orbit coupling, which is strong on Rh, and can change which is lowest.", "r²SCAN+rVV10 can choose the wrong magnetic order, or give one to a crystal that really has none."], "caution": "Some of these results are doubtful; see the notes after them.", "structure": {"cell": {"a": 10.601, "b": 6.759, "c": 6.755, "beta": 109.21}, "sites": [["Fr", "4i", 0.1892, 0, 0.5875], ["Fr", "4i", 0.3885, 0, 0.1666], ["Rh", "2a", 0, 0, 0], ["O", "8j", 0.1091, 0.2003, 0.1746]], "relaxed_in": "r²SCAN+rVV10", "starting_structure": "a guess, made by putting other elements into another crystal's structure, with its cell estimated from like compounds, by learned potentials and a fit to DFT's volumes"}, "values": {"electron_mass_mₑ": 4.6, "electron_masses_by_direction_mₑ": {"along b": 1.9, "at 5° from c": 9.0, "at 5° from the normal to the bc plane": "over 50"}, "electron_density_of_states_mass_mₑ": 5.1, "effective_density_of_conduction_states_at_300_K_per_cm3": 2.9e+20, "distance_to_the_next_conduction_band_of_its_spin_eV": 0.0, "hole_mass_mₑ": 20, "hole_masses_by_direction_mₑ": {"normal to the bc plane": 13, "along c": 20, "along b": 39}, "hole_density_of_states_mass_mₑ": 11, "effective_density_of_valence_states_at_300_K_per_cm3": 9.8e+20, "distance_to_the_next_valence_band_of_its_spin_eV": 0.26}, "ground_state": {"method": "r²SCAN+rVV10", "program": "dft", "energy_above_hull_meV_per_atom": 0, "magnetic_order": "antiferromagnetic"}, "notes_on_the_results": {"notes": ["Electrons: 1.92 mₑ along b, 8.96 at 5° from c and 64 at 5° from the normal to the bc plane, with a harmonic mean of 4.62. Their density-of-states mass, with all bands and valleys, is 5.13 mₑ. At the edge's own wavevector, the next band of its spin lies 0.16 eV higher. Among the states within 0.1 eV of the edge, that vertical distance falls to zero.", "The gap of these bands, 1.13 eV, is well under HSE06's, 2.42, so their edges may be other states than the real ones, or have other shapes.", "The magnetic cell is twice as large as the crystal's primitive cell. That folds the bands, so the next band can be the same one, brought from another wavevector."], "on_the_method": {"known_error": "We have no test on magnets or on bands as narrow as its electrons' and holes', whose masses depend strongly on the functional, and whose real carriers often hop as small polarons."}}, "run_times": {"this_property": ["r²SCAN+rVV10 single point with band energies, 5 runs (18 atoms, 90 k-points, spin-polarised): from 71 s (bands at 40 k-points) to 8.0 min (bands at 320 k-points) on 16 vCPUs (Intel Xeon), summing to 23 min.", "BoltzTraP2, band interpolation and Boltzmann transport (18 atoms, 14 bands, 333 irreducible k-points): 5 s on 4 vCPUs (Intel Xeon).", "Together these used 6.0 vCPU-hours."]}}